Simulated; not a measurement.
{"title": "Diffusion of He through Al₃Sc, as an interstitial", "series": ["He in intermetallic compounds, between the sites", "Light impurities in Al₃Sc, between the sites"], "method": "Plane-wave PAW DFT in VASP 6.6.1, in a neutral periodic cell of the ideal crystal, of fixed size, with no spin–orbit coupling. The supercells have no spin, though PBEsol tested the guest's main structures for a moment. The learned potentials PET-MAD-S 1.6 and PET-OMAD-S 1.0 proposed structures and shaped the optimiser's steps, and give none of the values. r²SCAN relaxed them with quicker settings: a coarse 2×2×2 k-mesh, a smearing of 0.2 eV, a cutoff of 400 eV, and softer PAW datasets, some with fewer semicore shells. Those also gave the guest's force constants, by central differences with the host held still. Its final energies are single points at 500 eV, with the recommended or harder datasets, on a 5×5×5 mesh in the coarse mesh's density (Harris's energy), extrapolated from a smearing of 0.1 eV to none. For those each structure was given any symmetry that it had within 0.1 Å, and stretched to those datasets' lattice, which was relaxed at 800 eV. r²SCAN+rVV10, PBEsol and RPBE gave single points at those structures on the coarse mesh, stretched to each one's own lattice (for r²SCAN+rVV10 only to first order, by the pressure), and take r²SCAN's correction for the mesh and its force constants. Each relaxed its own gases and elements.", "search": "Between them the potentials found 13 forms and tried 95 paths. r²SCAN's runs on those that could matter numbered 17 for single points, 1 for relaxations and 7 for searches for saddles. Each new saddle that converged was followed down to its ends. Twenty random cases were searched again, harder and from another seed but with the same potentials. They gave no path that was over 0.02 eV (1%) lower. The guest may push out a host atom that stays near, but the crystal has no other defect. In a real film, grain boundaries are often much faster than the lattice.", "definitions": "A migration barrier is the highest saddle of the lowest path found on which the guest can travel without end in those directions, over its lowest form. Directions are on the conventional cell's three axes. The diffusivity is a lone interstitial's, from harmonic transition-state theory for each hop found, summed over the crystal's network of them. It counts only the guest's own vibrations, and leaves out the host's, tunnelling, recrossing, expansion, melting and changes of phase. The theory fails where a barrier is under a few kT, and an error of 0.1 eV is 0.75 decades at 400 °C. The activation energy and D₀ are those of the tangent to ln D against 1/kT. The permeability is the interstitials' steady flux times a film's thickness, with 1 bar of each named gas on one side and no guest on the other. It assumes a dilute solution, surfaces in equilibrium with the gases, and that no compound of the guest forms, so under a reactive gas it's only a coefficient, to be scaled down to the guest's real activity. A relaxation volume is the defect's swelling of the crystal at a fixed shape: the rise in the cell's pressure times its volume, over the bulk modulus for an even scaling of the perfect crystal. A free crystal's can differ much where the crystal is anisotropic or its atoms shift under pressure, and a small one even in sign. The strain energy is roughly what the even swelling would release, and hasn't been taken off.", "known_errors": "We found no sound measurement for this sort of guest and host, so these values are unchecked. In tests, a still finer mesh moved barriers by up to 0.04 eV (3%) in eight cases, harder datasets at 600 eV by up to 0.01 eV (1%) in six, and a self-consistent density by as much in five. The fine mesh's own correction can be 0.2 eV (about 10%), so the path that the coarse one chose may not be quite the lowest. The cell's size wasn't tested. Relaxation volumes come from the coarse mesh, and were up to 12% off for five interstitials, and probably about 20% for copper's vacancy, though one doubtful test gave 50%. A hop that seemed to lie well under the highest had only one single point, which can miss its top.", "host": {"name": "Al₃Sc", "structure": "Cu₃Au type", "space_group": "Pm-3m (221)", "r²SCAN lattice constants, Å": [4.087, 4.087, 4.087], "r²SCAN bulk modulus, under a uniform stretch with no relaxation, GPa": 92, "supercell": "108 sites, about 12 Å or more from their images", "formation energy, eV per atom": {"r²SCAN": -0.49, "r²SCAN+rVV10": -0.49, "PBEsol": -0.47, "RPBE": -0.44}, "r²SCAN mean Bader charges, e": {"Al": -0.42, "Sc": 1.25}}, "traps": "In r²SCAN, the Al vacancy binds this guest by 1.70 eV. In r²SCAN, the Sc vacancy binds this guest by 2.27 eV. With vacancies in equilibrium, r²SCAN has at most about 10^-2 of the guests as interstitials at 400 °C. So a measured diffusivity would be that much lower, unless the guest moves faster with vacancies, which wasn't calculated. Such traps lower the effective diffusivity, but not the steady permeation by interstitials.", "values": {"migration barrier in all three dimensions, eV": {"static": {"r²SCAN": 1.03, "r²SCAN+rVV10": 1.04, "PBEsol": 1.02, "RPBE": 0.98}, "with zero-point energies": {"r²SCAN": 1.02, "r²SCAN+rVV10": 1.03, "PBEsol": 0.97, "RPBE": 0.97}}, "agreement": "r²SCAN, r²SCAN+rVV10, PBEsol and RPBE put the lowest static barrier from 0.98 to 1.04 eV, a spread of 6% of r²SCAN's value.", "diffusivity": {"log₁₀ D, with D in m²/s": {"100 °C": {"r²SCAN": -19.1, "r²SCAN+rVV10": -19.2, "PBEsol": -18.8, "RPBE": -18.4}, "400 °C": {"r²SCAN": -12.9, "r²SCAN+rVV10": -13.0, "PBEsol": -12.8, "RPBE": -12.6}, "800 °C": {"r²SCAN": -10.1, "r²SCAN+rVV10": -10.1, "PBEsol": -10.0, "RPBE": -9.9}}, "activation energy at 400 °C, eV": {"r²SCAN": 1.02, "r²SCAN+rVV10": 1.03, "PBEsol": 0.99, "RPBE": 0.97}, "log₁₀ D₀ at 400 °C, with D₀ in m²/s": {"r²SCAN": -5.3, "r²SCAN+rVV10": -5.3, "PBEsol": -5.4, "RPBE": -5.3}}, "log₁₀ of the permeability, in atoms m⁻¹ s⁻¹": {"under He": {"100 °C": {"r²SCAN": -38.9, "r²SCAN+rVV10": -38.8, "PBEsol": -35.1, "RPBE": -37.1}, "400 °C": {"r²SCAN": -14.2, "r²SCAN+rVV10": -14.1, "PBEsol": -12.1, "RPBE": -13.2}, "800 °C": {"r²SCAN": -2.7, "r²SCAN+rVV10": -2.7, "PBEsol": -1.4, "RPBE": -2.1}}}}, "the lowest form, in r²SCAN": {"form": "The guest lies 2.04 Å from the nearest site, which is one of Al.", "guest's nearest atoms' distances, Å": {"Al": [2.21, 2.21, 2.21, 2.21, 2.21, 2.21]}, "guest's Bader charge, e": -0.25, "guest's Bader volume, Å³": 5.0, "quanta of the guest's vibrations, meV": [67, 67, 67], "relaxation volume, Å³": 9.8, "strain energy of the fixed cell, eV": 0.01, "atoms around the guest (x y z from it, Å)": "Al 0.00 0.00 -2.21; Al 0.00 -2.21 0.00; Al -2.21 0.00 0.00; Al 2.21 0.00 0.00; Al 0.00 2.21 0.00; Al 0.00 0.00 2.21; Sc -2.04 -2.04 -2.04; Sc 2.04 -2.04 -2.04"}, "the highest saddle for travel in all three dimensions, in r²SCAN": {"on a hop in which": "the guest moves 0.95 Å", "form": "The guest lies 1.42 Å from the nearest site, which is one of Sc.", "guest's nearest atoms' distances, Å": {"Sc": [1.72], "Al": [2.13, 2.13]}, "guest's Bader charge, e": -0.21, "guest's Bader volume, Å³": 4.6, "quanta of the guest's vibrations across the path, meV": [49, 124], "relaxation volume, Å³": 13.0, "strain energy of the fixed cell, eV": 0.03, "atoms around the guest (x y z from it, Å)": "Sc -0.31 -1.67 0.31; Al -0.31 0.78 -1.96; Al 1.96 0.78 0.31; Al -0.26 0.70 2.33; Al -2.33 0.70 0.26; Sc -0.26 2.79 0.26; Al 1.77 -1.36 -1.77; Al 1.78 -1.37 2.29; Al -2.29 -1.37 -1.78"}, "path": {"about": "These hops can be repeated without end, with any steps between forms that differ by under 0.35 Å, which are taken to have no barrier and aren't listed. Energies here are r²SCAN's with the quicker settings, which can be 0.1 eV or more off, over form A, which is the lowest. A form with no energy wasn't fully relaxed in DFT, and its shape may be a learned potential's.", "forms": {"A": {"energy, eV": 0.0, "form": "The guest lies 2.04 Å from the nearest site, which is one of Al.", "guest's nearest atoms' distances, Å": {"Al": [2.21, 2.21, 2.21, 2.21, 2.21, 2.21]}}, "B": {"energy, eV": null, "form": "The guest lies 1.74 Å from the nearest site, which is one of Al.", "guest's nearest atoms' distances, Å": {"Sc": [1.88], "Al": [2.09, 2.12, 2.13]}}, "C": {"energy, eV": null, "form": "The guest lies 1.59 Å from the nearest site, which is one of Sc.", "guest's nearest atoms' distances, Å": {"Sc": [1.81], "Al": [2.06, 2.12, 2.18]}}, "D": {"energy, eV": null, "form": "The guest lies 1.47 Å from the nearest site, which is one of Sc.", "guest's nearest atoms' distances, Å": {"Sc": [1.76], "Al": [2.1, 2.12]}}}, "hops": [{"from": "A", "to": "B", "in which": "the guest moves 1.77 Å", "top, eV": 0.97}, {"from": "C", "to": "D", "in which": "the guest moves 0.95 Å", "top, eV": 1.02}, {"from": "D", "to": "C", "in which": "the guest moves 0.95 Å", "top, eV": 1.02}, {"from": "B", "to": "A", "in which": "the guest moves 1.77 Å", "top, eV": 0.97}]}, "run_times": ["a perfect crystal, relaxed in r²SCAN in VASP, 4 runs (1 to 4 atoms): 45 to 265 s each on 32 vCPUs (AMD EPYC).", "a perfect crystal, relaxed in PBEsol in VASP, 3 runs (1 to 4 atoms): 27 to 106 s each on 32 vCPUs (AMD EPYC).", "a perfect crystal, relaxed in RPBE in VASP, 3 runs (1 to 4 atoms): 27 to 97 s each on 32 vCPUs (AMD EPYC).", "a perfect crystal, relaxed in r²SCAN+rVV10 in VASP, 3 runs (1 to 4 atoms): 52 to 306 s each on 32 vCPUs (AMD EPYC).", "a reference gas, relaxed in r²SCAN in VASP, with its vibrations (1 atoms): 48 s on 16 vCPUs (AMD EPYC).", "a reference gas, relaxed in PBEsol in VASP, with its vibrations (1 atoms): 33 s on 16 vCPUs (AMD EPYC).", "a reference gas, relaxed in RPBE in VASP, with its vibrations (1 atoms): 43 s on 16 vCPUs (AMD EPYC).", "a reference gas, relaxed in r²SCAN+rVV10 in VASP, with its vibrations (1 atoms): 65 s on 16 vCPUs (AMD EPYC).", "single points in r²SCAN and r²SCAN+rVV10 in VASP, with Bader charges by critic2, and r²SCAN's levels on the fine mesh, 4 runs (108 to 109 atoms): 1,594 to 3,555 s each on 32 vCPUs (AMD EPYC, Intel Xeon).", "a PBEsol single point in VASP, on the coarse mesh, 4 runs (108 to 109 atoms): 322 to 485 s each on 16 vCPUs (AMD EPYC, Intel Xeon).", "a RPBE single point in VASP, on the coarse mesh, 4 runs (108 to 109 atoms): 370 to 501 s each on 16 vCPUs (AMD EPYC, Intel Xeon).", "a search for forms and paths with the learned potential PET-MAD-S 1.6, which only proposes structures (109 atoms): 980 s on 8 vCPUs (AMD EPYC).", "a search for forms and paths with the learned potential PET-OMAD-S 1.0, which only proposes structures (109 atoms): 384 s on 8 vCPUs (Intel Xeon).", "the choice of the next runs, with any further paths from the learned potential PET-MAD-S 1.6, 12 runs: 2 to 153 s each on 4 vCPUs (AMD EPYC, Intel Xeon).", "a r²SCAN single point in VASP, to screen a proposed structure, 17 runs (109 atoms): 416 to 967 s each on 16 vCPUs (AMD EPYC, Intel Xeon).", "a r²SCAN relaxation in VASP, with the guest's force constants (109 atoms): 858 s on 32 vCPUs (AMD EPYC).", "a r²SCAN search for a saddle in VASP, with the guest's force constants and a descent to its ends, 7 runs (109 atoms): 1,299 to 4,165 s each on 32 vCPUs (AMD EPYC, Intel Xeon).", "PBEsol single points in VASP, with and without spin, 2 runs (109 atoms): 869 to 911 s each on 16 vCPUs (Intel Xeon)."]}